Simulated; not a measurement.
{"series": "Ordered monolayers: R–PO(OH)₂ → RPO₃H* + ½ H₂; bare Cu(100); 5.26 molecules per nm²", "what_changes": "the tail", "about": "These values are gathered from the members' own records, and the series may have further members that aren't given here. A pair of members is compared in the methods that have both. The methods disagree on it if two put it in opposite orders, each by more than any stated margin, and it's otherwise too close to tell if one is within that margin. Signs are counted likewise. A percentage is null where the mean size is within the margin. Agreement between methods doesn't show that they're right.", "quantities": [{"quantity": "the energy of the equation, per molecule, in eV", "methods_and_checks": ["Plane-wave PAW DFT in VASP 6.6.1, at 0 K with no vibrations. rev-vdW-DF2 relaxed the structures, and r²SCAN+rVV10, optB88-vdW and BEEF-vdW are single points on those. These calculations missed our marks against measured monolayers, as their changes of work function are off by 69 to 87%, mostly too negative, and their energies are unchecked. A second, harder search of 55 random layers found a packing over 0.1 eV lower for 3 of them, by up to 0.3 eV (16%). It moved their changes of work function, which depend strongly on the packing, by about 0.14 eV (12%) on average, and by up to 1.6 eV."], "members": [{"member": "R = ethyl", "note": "A proton has passed between the cell's heads, which hold 0 and 2 acidic H, so the equation gives only their average form.", "rev-vdW-DF2": -1.79, "r²SCAN+rVV10": -2.1, "optB88-vdW": -2.0, "BEEF-vdW": -1.26}, {"member": "R = butyl", "note": "A proton has passed between the cell's heads, which hold 0 and 2 acidic H, so the equation gives only their average form.", "rev-vdW-DF2": -1.96, "r²SCAN+rVV10": -2.27, "optB88-vdW": -2.23, "BEEF-vdW": -1.4}, {"member": "R = phenyl", "note": "A proton has passed between the cell's heads, which hold 0 and 2 acidic H, so the equation gives only their average form.", "rev-vdW-DF2": -1.69, "r²SCAN+rVV10": -2.11, "optB88-vdW": -1.96, "BEEF-vdW": -0.88}, {"member": "R = octyl", "note": "A proton has passed between the cell's heads, which hold 0 and 2 acidic H, so the equation gives only their average form.", "rev-vdW-DF2": -2.29, "r²SCAN+rVV10": -2.61, "optB88-vdW": -2.7, "BEEF-vdW": -1.65}, {"member": "R = 11-aminoundecyl", "note": "A proton has passed between the cell's heads, which hold 0 and 2 acidic H, so the equation gives only their average form.", "rev-vdW-DF2": -2.66, "r²SCAN+rVV10": -3.0, "optB88-vdW": -3.21, "BEEF-vdW": -1.91}, {"member": "R = undec-10-enyl", "note": "A proton has passed between the cell's heads, which hold 0 and 2 acidic H, so the equation gives only their average form.", "rev-vdW-DF2": -2.47, "r²SCAN+rVV10": -2.8, "optB88-vdW": -2.97, "BEEF-vdW": -1.74}, {"member": "R = undecyl", "note": "A proton has passed between the cell's heads, which hold 0 and 2 acidic H, so the equation gives only their average form.", "rev-vdW-DF2": -2.55, "r²SCAN+rVV10": -2.87, "optB88-vdW": -3.07, "BEEF-vdW": -1.82}, {"member": "R = biphenyl-4-yl", "note": "This layer is overcrowded: in rev-vdW-DF2 that of 4.51 per nm², at -2.31 eV a molecule, is lower even per area. A proton has passed between the cell's heads, which hold 0 and 2 acidic H, so the equation gives only their average form.", "rev-vdW-DF2": -1.98, "r²SCAN+rVV10": -2.42, "optB88-vdW": -2.38, "BEEF-vdW": -0.96}, {"member": "R = dodecyl", "note": "A proton has passed between the cell's heads, which hold 0 and 2 acidic H, so the equation gives only their average form.", "rev-vdW-DF2": -2.64, "r²SCAN+rVV10": -2.97, "optB88-vdW": -3.2, "BEEF-vdW": -1.9}, {"member": "R = octadecyl", "note": "A proton has passed between the cell's heads, which hold 0 and 2 acidic H, so the equation gives only their average form.", "rev-vdW-DF2": -3.18, "r²SCAN+rVV10": -3.52, "optB88-vdW": -3.96, "BEEF-vdW": -2.25}], "agreement": {"margin": 0.1, "all methods": {"on_each_member's_sign": {"agree": 10, "disagree": 0}, "on_each_pair's_order": {"agree": 36, "disagree": 2, "too_close_to_tell": 7}}, "r²SCAN+rVV10 against rev-vdW-DF2": {"on_each_member's_sign": {"agree": 10, "disagree": 0}, "on_each_pair's_order": {"agree": 40, "disagree": 0, "too_close_to_tell": 5}, "mean_difference": -0.346, "mean_absolute_difference_as_percent_of_the_mean_size": 14.9, "mean_absolute_difference_in_changes_between_members_as_percent_of_their_mean_size": 8.5}, "optB88-vdW against rev-vdW-DF2": {"on_each_member's_sign": {"agree": 10, "disagree": 0}, "on_each_pair's_order": {"agree": 40, "disagree": 0, "too_close_to_tell": 5}, "mean_difference": -0.447, "mean_absolute_difference_as_percent_of_the_mean_size": 19.3, "mean_absolute_difference_in_changes_between_members_as_percent_of_their_mean_size": 36.3}, "BEEF-vdW against rev-vdW-DF2": {"on_each_member's_sign": {"agree": 10, "disagree": 0}, "on_each_pair's_order": {"agree": 36, "disagree": 1, "too_close_to_tell": 8}, "mean_difference": 0.744, "mean_absolute_difference_as_percent_of_the_mean_size": 32.1, "mean_absolute_difference_in_changes_between_members_as_percent_of_their_mean_size": 31.9}}}, {"quantity": "the change of work function, in eV", "methods_and_checks": ["Plane-wave PAW DFT in VASP 6.6.1, at 0 K with no vibrations. rev-vdW-DF2 relaxed the structures, and r²SCAN+rVV10, optB88-vdW and BEEF-vdW are single points on those. These calculations missed our marks against measured monolayers, as their changes of work function are off by 69 to 87%, mostly too negative, and their energies are unchecked. A second, harder search of 55 random layers found a packing over 0.1 eV lower for 3 of them, by up to 0.3 eV (16%). It moved their changes of work function, which depend strongly on the packing, by about 0.14 eV (12%) on average, and by up to 1.6 eV."], "members": [{"member": "R = ethyl", "note": "A proton has passed between the cell's heads, which hold 0 and 2 acidic H, so the equation gives only their average form.", "rev-vdW-DF2": -0.89, "r²SCAN+rVV10": -0.91, "optB88-vdW": -0.85, "BEEF-vdW": -0.71}, {"member": "R = butyl", "note": "A proton has passed between the cell's heads, which hold 0 and 2 acidic H, so the equation gives only their average form.", "rev-vdW-DF2": -0.88, "r²SCAN+rVV10": -0.9, "optB88-vdW": -0.83, "BEEF-vdW": -0.7}, {"member": "R = phenyl", "note": "A proton has passed between the cell's heads, which hold 0 and 2 acidic H, so the equation gives only their average form.", "rev-vdW-DF2": -1.66, "r²SCAN+rVV10": -1.7, "optB88-vdW": -1.63, "BEEF-vdW": -1.5}, {"member": "R = octyl", "note": "A proton has passed between the cell's heads, which hold 0 and 2 acidic H, so the equation gives only their average form.", "rev-vdW-DF2": -0.89, "r²SCAN+rVV10": -0.91, "optB88-vdW": -0.83, "BEEF-vdW": -0.71}, {"member": "R = 11-aminoundecyl", "note": "A proton has passed between the cell's heads, which hold 0 and 2 acidic H, so the equation gives only their average form.", "rev-vdW-DF2": -0.99, "r²SCAN+rVV10": -1.01, "optB88-vdW": -0.92, "BEEF-vdW": -0.79}, {"member": "R = undec-10-enyl", "note": "A proton has passed between the cell's heads, which hold 0 and 2 acidic H, so the equation gives only their average form.", "rev-vdW-DF2": -0.56, "r²SCAN+rVV10": -0.56, "optB88-vdW": -0.51, "BEEF-vdW": -0.39}, {"member": "R = undecyl", "note": "A proton has passed between the cell's heads, which hold 0 and 2 acidic H, so the equation gives only their average form.", "rev-vdW-DF2": -0.84, "r²SCAN+rVV10": -0.85, "optB88-vdW": -0.76, "BEEF-vdW": -0.67}, {"member": "R = biphenyl-4-yl", "note": "This layer is overcrowded: in rev-vdW-DF2 that of 4.51 per nm², at -2.31 eV a molecule, is lower even per area. A proton has passed between the cell's heads, which hold 0 and 2 acidic H, so the equation gives only their average form.", "rev-vdW-DF2": -1.66, "r²SCAN+rVV10": -1.69, "optB88-vdW": -1.58, "BEEF-vdW": -1.49}, {"member": "R = dodecyl", "note": "A proton has passed between the cell's heads, which hold 0 and 2 acidic H, so the equation gives only their average form.", "rev-vdW-DF2": -0.86, "r²SCAN+rVV10": -0.86, "optB88-vdW": -0.79, "BEEF-vdW": -0.68}, {"member": "R = octadecyl", "note": "A proton has passed between the cell's heads, which hold 0 and 2 acidic H, so the equation gives only their average form.", "rev-vdW-DF2": -0.88, "r²SCAN+rVV10": -0.89, "optB88-vdW": -0.85, "BEEF-vdW": -0.7}], "agreement": {"margin": 0.3, "all methods": {"on_each_member's_sign": {"agree": 10, "disagree": 0}, "on_each_pair's_order": {"agree": 21, "disagree": 0, "too_close_to_tell": 24}}, "r²SCAN+rVV10 against rev-vdW-DF2": {"on_each_member's_sign": {"agree": 10, "disagree": 0}, "on_each_pair's_order": {"agree": 21, "disagree": 0, "too_close_to_tell": 24}, "mean_difference": -0.017, "mean_absolute_difference_as_percent_of_the_mean_size": 1.7, "mean_absolute_difference_in_changes_between_members_as_percent_of_their_mean_size": 4.0}, "optB88-vdW against rev-vdW-DF2": {"on_each_member's_sign": {"agree": 10, "disagree": 0}, "on_each_pair's_order": {"agree": 21, "disagree": 0, "too_close_to_tell": 24}, "mean_difference": 0.056, "mean_absolute_difference_as_percent_of_the_mean_size": 5.5, "mean_absolute_difference_in_changes_between_members_as_percent_of_their_mean_size": 6.2}, "BEEF-vdW against rev-vdW-DF2": {"on_each_member's_sign": {"agree": 10, "disagree": 0}, "on_each_pair's_order": {"agree": 21, "disagree": 0, "too_close_to_tell": 24}, "mean_difference": 0.177, "mean_absolute_difference_as_percent_of_the_mean_size": 17.5, "mean_absolute_difference_in_changes_between_members_as_percent_of_their_mean_size": 3.1}}}]}